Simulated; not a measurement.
{"series": "Selective deposition: Ru(EtCp)₂ [bis(ethylcyclopentadienyl)ruthenium] on a layer of each inhibitor on amorphous Al₂O₃ with 7.2 F per nm²", "what_changes": "the inhibitor", "about": "These values are gathered from the members' own records, and the series may have further members that aren't given here. A pair of members is compared in the methods that have both. The methods disagree on it if two put it in opposite orders, each by more than any stated margin, and it's otherwise too close to tell if one is within that margin. Signs are counted likewise. A percentage is null where the mean size is within the margin. Agreement between methods doesn't show that they're right.", "quantities": [{"quantity": "the whole precursor's adsorption energy on the full layer, in eV", "methods_and_checks": ["Plane-wave PAW DFT on slabs in the DFT code. Learned potentials proposed the structures, r²SCAN+rVV10 converged them, and any other method is a single point on those. Energies have no zero-point terms. Each member has the fastest of its searched reactions, by transition-state theory at 250 °C and 10 Pa, so the sort can change along the series. A product can fall back until its by-product leaves, or until a further step uses it up, which is assumed to take a second. An H atom that splits off an arriving molecule on a metal is assumed not to return. The layer is one packing in a small periodic cell, on an ideal slab, and a missing molecule repeats in every cell. A real layer has a range of gaps, and boundaries and dirt, and can spread aside to make room. A co-reactant can also change it, as by hydrolysing a silane's remaining ligands. So these numbers don't say whether a real film grows. No barrier in a layer has been checked against a measurement. Forty cases on layers were searched again, from another seed and with twice the effort. In r²SCAN+rVV10, 76 bound states moved by 0.06 eV on average (5% of the binding), and three were lower by 0.2 to 0.9 eV. 126 reactions' tops moved by 0.15 eV (13% of their mean distance from the gas's level): 12 were lower by 0.2 to 1.3 eV, and 14 higher by 0.2 to 1.0. So the fastest rate at 250 °C moved over a hundredfold on 17 of 75 faces. Both searches share their potentials and their rules for sites, and can miss the same path. These are calculated steps on ideal slabs, and no forecast of whether or where a film grows, even where the methods agree. A rule that we built on such steps called 22 of 50 published cases of selective deposition rightly (44%), where always saying “no selectivity” gets 25."], "members": [{"member": "SiMe₃(NMe₂) [(dimethylamino)trimethylsilane]", "r²SCAN+rVV10": -1.04, "rev-vdW-DF2": -0.99, "optB88-vdW": -1.42, "HSE06-D3(BJ)": -1.17}, {"member": "aniline", "r²SCAN+rVV10": -0.9, "rev-vdW-DF2": -0.78, "optB88-vdW": -1.12, "HSE06-D3(BJ)": -1.0, "ωB97M-V": -0.98}], "agreement": {"margin": 0.1, "all methods": {"on_each_member's_sign": {"agree": 2, "disagree": 0}, "on_each_pair's_order": {"agree": 1, "disagree": 0}}, "rev-vdW-DF2 against r²SCAN+rVV10": {"on_each_member's_sign": {"agree": 2, "disagree": 0}, "on_each_pair's_order": {"agree": 1, "disagree": 0}, "mean_difference": 0.085, "mean_absolute_difference_as_percent_of_the_mean_size": 8.8, "mean_absolute_difference_in_changes_between_members_as_percent_of_their_mean_size": 50.0}, "optB88-vdW against r²SCAN+rVV10": {"on_each_member's_sign": {"agree": 2, "disagree": 0}, "on_each_pair's_order": {"agree": 1, "disagree": 0}, "mean_difference": -0.3, "mean_absolute_difference_as_percent_of_the_mean_size": 30.9, "mean_absolute_difference_in_changes_between_members_as_percent_of_their_mean_size": 114.3}, "HSE06-D3(BJ) against r²SCAN+rVV10": {"on_each_member's_sign": {"agree": 2, "disagree": 0}, "on_each_pair's_order": {"agree": 1, "disagree": 0}, "mean_difference": -0.115, "mean_absolute_difference_as_percent_of_the_mean_size": 11.9, "mean_absolute_difference_in_changes_between_members_as_percent_of_their_mean_size": 21.4}}}]}